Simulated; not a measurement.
{"material": "amorphous Si₈₁Mg₁₄Y₅ oxynitride with 39% N", "family": "silicate, aluminate and oxynitride glasses", "design": {"Al": 0, "Mg": 14, "Sr": 0, "La": 0, "Y": 5, "Sc": 0, "Ta": 0, "Ti": 0, "nitrogen": 39}, "nominal_atomic_percent": {"Si": 31.95, "Mg": 5.52, "Y": 1.97, "O": 36.94, "N": 23.62}, "method": "One small cell of this glass, which a learned potential quenched from the melt. r²SCAN in the DFT code relaxed the atoms without spin, in a cell whose volume the potential had set, and HSE06 was run on the result. A gap lies between a cell's highest filled and lowest empty levels at Γ, so tail and defect states count. The formation energy is from the elements' crystals and O₂ and N₂ molecules, with no correction. The quench is many orders of magnitude faster than any real melt's, and the glass has no hydrogen or pores, so a deposited film may be denser or lighter. This composition may crystallise, unmix or lose nitrogen when it is really melted.", "check_against_measurements": "None of these values has been checked against measurements.", "atoms_in_the_cell": {"Mg": 4, "N": 20, "O": 31, "Si": 27, "Y": 2}, "shows_crystalline_order": false, "formation_energy_ev_per_atom": -2.185, "r2scan_gap_ev": 4.039, "hse06_gap_ev": 4.965, "relaxation": {"converged": true, "steps": 8, "energy_change_ev": -0.125, "largest_force_left_ev_per_angstrom": 0.026}, "structure_from_the_learned_potential": {"cubic_cell_side_angstrom": 10.164, "positions_angstrom": {"Mg": [[3.737, 3.679, 0.432], [4.682, 6.925, 9.549], [1.059, 1.519, 9.14], [7.505, 7.093, 0.143]], "N": [[5.768, 3.095, 0.253], [5.264, 9.24, 5.952], [5.628, 3.89, 7.7], [5.101, 4.615, 4.919], [5.414, 7.402, 3.938], [7.646, 8.201, 5.899], [0.09, 7.3, 5.504], [2.422, 3.903, 2.058], [2.606, 7.891, 6.475], [5.581, 0.535, 1.48], [7.671, 3.308, 4.579], [3.471, 8.811, 1.918], [4.127, 6.01, 2.382], [1.603, 6.662, 1.527], [2.918, 4.651, 6.797], [5.953, 7.966, 1.228], [5.324, 6.572, 6.931], [0.689, 5.165, 9.1], [4.469, 8.734, 8.458], [2.117, 5.751, 4.307]], "O": [[10.021, 0.067, 9.626], [0.266, 4.54, 5.845], [6.664, 5.197, 2.843], [0.365, 2.083, 2.685], [1.967, 2.968, 4.577], [4.787, 1.165, 8.041], [8.765, 5.766, 4.155], [8.131, 9.312, 1.09], [7.337, 7.748, 8.431], [6.225, 5.726, 9.711], [2.222, 10.155, 8.011], [5.609, 2.672, 2.983], [6.931, 9.466, 3.487], [0.638, 9.196, 1.709], [0.019, 8.842, 7.413], [1.71, 7.71, 9.113], [10.01, 2.833, 0.23], [10.052, 2.759, 7.895], [7.238, 1.635, 7.29], [2.455, 3.021, 9.077], [7.907, 1.899, 1.696], [8.976, 4.183, 2.193], [1.833, 8.345, 3.83], [5.327, 2.137, 5.625], [3.305, 0.593, 0.033], [8.218, 5.748, 6.749], [3.411, 5.386, 9.409], [9.35, 0.09, 5.466], [8.112, 4.153, 9.154], [9.591, 7.477, 0.13], [2.938, 1.282, 2.532]], "Si": [[1.59, 8.612, 7.746], [4.336, 8.105, 6.807], [5.965, 3.137, 4.499], [6.447, 4.188, 9.311], [2.483, 5.498, 2.551], [6.301, 8.624, 4.76], [9.368, 8.728, 5.962], [0.887, 6.632, 10.068], [8.02, 4.536, 3.459], [2.335, 4.545, 8.502], [5.713, 2.267, 7.202], [5.318, 5.72, 3.628], [3.734, 0.071, 8.712], [7.102, 6.929, 7.031], [4.707, 4.944, 6.607], [9.417, 5.835, 5.612], [9.349, 2.677, 1.717], [9.693, 3.824, 9.083], [1.747, 7.301, 5.051], [6.675, 9.391, 1.841], [4.712, 7.647, 2.314], [1.959, 2.562, 2.935], [1.898, 4.415, 5.378], [3.848, 0.3, 1.57], [1.851, 8.267, 2.214], [9.662, 9.16, 0.543], [6.254, 2.144, 1.555]], "Y": [[6.617, 9.718, 7.734], [9.071, 2.164, 6.007]]}}, "structure_relaxed_by_dft": {"cubic_cell_side_angstrom": 10.164, "positions_angstrom": {"Mg": [[3.704, 3.683, 0.413], [4.645, 6.907, 9.576], [1.029, 1.523, 9.11], [7.495, 7.03, 0.149]], "N": [[5.741, 3.112, 0.272], [5.287, 9.212, 5.979], [5.614, 3.865, 7.704], [5.089, 4.598, 4.917], [5.43, 7.386, 3.951], [7.66, 8.203, 5.932], [0.101, 7.306, 5.454], [2.414, 3.919, 2.029], [2.608, 7.87, 6.475], [5.619, 0.538, 1.481], [7.64, 3.278, 4.584], [3.515, 8.818, 1.909], [4.149, 6.024, 2.341], [1.615, 6.687, 1.518], [2.898, 4.65, 6.796], [6.029, 7.966, 1.271], [5.33, 6.553, 6.916], [0.679, 5.172, 9.106], [4.455, 8.707, 8.474], [2.15, 5.756, 4.287]], "O": [[9.975, 0.095, 9.622], [0.274, 4.545, 5.792], [6.637, 5.145, 2.826], [0.388, 2.071, 2.651], [1.987, 2.98, 4.549], [4.8, 1.136, 8.049], [8.671, 5.795, 4.19], [8.185, 9.401, 1.166], [7.35, 7.713, 8.447], [6.182, 5.72, 9.698], [2.214, 10.148, 8.017], [5.57, 2.655, 2.985], [6.914, 9.484, 3.524], [0.707, 9.242, 1.667], [0.026, 8.839, 7.39], [1.693, 7.729, 9.121], [10.003, 2.864, 0.238], [10.01, 2.781, 7.895], [7.213, 1.605, 7.297], [2.414, 3.022, 9.06], [7.906, 1.971, 1.699], [9.026, 4.202, 2.264], [1.879, 8.351, 3.818], [5.295, 2.107, 5.626], [3.333, 0.599, 0.026], [8.248, 5.753, 6.771], [3.391, 5.378, 9.389], [9.363, 0.079, 5.431], [8.085, 4.16, 9.183], [9.581, 7.501, 0.152], [2.973, 1.314, 2.491]], "Si": [[1.59, 8.597, 7.733], [4.345, 8.084, 6.818], [5.934, 3.103, 4.5], [6.409, 4.181, 9.313], [2.502, 5.513, 2.518], [6.323, 8.605, 4.783], [9.372, 8.721, 5.946], [0.876, 6.644, 10.071], [7.993, 4.528, 3.481], [2.313, 4.544, 8.502], [5.696, 2.241, 7.191], [5.314, 5.71, 3.628], [3.728, 0.056, 8.705], [7.115, 6.914, 7.046], [4.699, 4.931, 6.609], [9.422, 5.845, 5.598], [9.363, 2.71, 1.728], [9.668, 3.837, 9.092], [1.766, 7.296, 5.027], [6.712, 9.401, 1.877], [4.749, 7.652, 2.324], [1.971, 2.578, 2.91], [1.916, 4.423, 5.351], [3.887, 0.302, 1.56], [1.884, 8.285, 2.201], [9.678, 9.189, 0.559], [6.254, 2.166, 1.557]], "Y": [[6.609, 9.677, 7.782], [9.012, 2.131, 6.01]]}}, "run_times": ["a learned potential's quench at 7 K/ps in LAMMPS, 4 melts to a run, 4 runs (398 atoms): 4,513 to 4,726 s each on 4 vCPUs (AMD EPYC).", "a learned potential's quench of 6 small cells in LAMMPS (81 atoms): 292 s on 4 vCPUs (AMD EPYC).", "r²SCAN relaxation, 6 runs (76 to 84 atoms): 16 to 32 s each on 16 vCPUs (AMD EPYC, Intel Xeon).", "r²SCAN single point, 6 runs (76 to 84 atoms): 5 to 31 s each on 16 vCPUs (AMD EPYC, Intel Xeon).", "HSE06 single point, 6 runs (76 to 84 atoms): 10 to 45 s each on 16 vCPUs (AMD EPYC, Intel Xeon)."]}